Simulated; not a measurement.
{"material": "I-42d CuAlS₂(110) on Fd-3m La₂Zr₂O₇(110)", "family": "junctions of semiconductors and insulators", "design": {"substrate": "La2Zr2O7", "film": "CuAlS2", "fit": 1}, "method": "One abrupt interface between two stoichiometric slabs in vacuum, at 0 K, with the film strained to the substrate. Indices are on the axes of each space group's standard setting. Each crystal was relaxed beforehand in r²SCAN+rVV10 in VASP. The learned potential PET-MAD ranked its faces and endings, and with D3 chose the arrangement, and but for magnetic metals and some other magnets set the film's thinning and inner displacements and each slab's far face, which DFT holds as they are. r²SCAN+rVV10 in our DFT code (PAW, 480 eV, dipole correction) relaxed up to 6 Å on each side of the interface, and the same atoms of each slab alone, for up to three pairs of endings. The values are those of the pair with the highest work of separation less the cost of its two cuts, which is the potential's less what the bare slabs gain in DFT. Band edges are those of the unstrained bulk crystals in HSE06, plus any spin–orbit shift from r²SCAN in VASP, lined up by the atoms' potentials in each slab's middle, and followed to the interface along any field there.", "check_against_measurements": {"summary": "The valence offsets were compared with published measurements on 103 pairs, whatever face was measured, and the conduction offsets on 40, many of them derived from measured gaps. They were 0.91 and 0.93 eV off (root mean square). Half of the valence offsets were within 0.38 eV, but 19 missed by over 1 eV, and the worst by 3.9 eV. Sorted afterwards, those with a face that is said to be made neutral by a partly filled plane, or with a warning of a field, did no better than predicting no change, and those with a gap of over 6 eV were about 1.2 eV off. The work and the dipole are unchecked. About a fifth of the library was added after this comparison: most of its magnets, ordered alloys and semimetals, every crystal of over 24 atoms, and those with Pr, Nd or a noble gas.", "properties": {"valence offset": {"bar": "missed, with a mean error in a change of 0.92 eV, against a bar of 0.35 and 1.76 for predicting no change", "least_change_taken_as_resolved": "0.95 eV"}, "conduction offset": {"bar": "missed, with a mean error in a change of 0.70 eV, against a bar of 0.35 and 1.42 for predicting no change", "least_change_taken_as_resolved": "0.95 eV"}}}, "known_limit": "Our DFT code often warns that a k-mesh, which is shifted off Γ, lacks the crystal's symmetry. For 107 bulk crystals with that warning, the HSE06 gaps were within 0.1 eV of VASP's. Its effect on the slabs is untested.", "warnings": ["Nothing tests how far the two crystals would react in time, or whether this interface could be grown. Other faces, endings or oxygen contents can give very different values."], "caution": "Some of these results are doubtful; see the notes after them.", "substrate": {"formula": "La2Zr2O7", "space_group": "Fd-3m", "lattice_lengths_A": [10.784, 10.784, 10.784], "face": "(110)", "cells_in_the_ending": 1, "outer_planes_before_relaxing": "O₂, LaZr at 0.3 Å, O₂ at 0.7 Å, La₂Zr₂O₆ at 2.2 Å (the cut goes through a plane of O₄, and leaves it partly filled, with O₂)", "on_the_relaxed_bare_face": "each element's outermost atom lies at a depth of 0.0 Å for O, 0.2 Å for La and 0.3 Å for Zr", "hse06_gap_eV": 5.55, "r2scan_rvv10_gap_without_spin_orbit_coupling_eV": 4.49, "spin_orbit_coupling_included": true, "bare_ionisation_energy_eV": 6.64, "bare_electron_affinity_eV": 1.1}, "film": {"formula": "CuAlS2", "space_group": "I-42d", "lattice_lengths_A": [5.277, 5.277, 10.446], "face": "(110)", "cells_in_the_ending": 1, "outer_planes_before_relaxing": "CuAlS₂, CuAlS₂ at 1.9 Å", "on_the_relaxed_bare_face": "each element's outermost atom lies at a depth of 0.0 Å for S, 0.8 Å for Cu and 0.9 Å for Al", "note": "The lattice lengths are the unstrained crystal's, and the bare levels the strained film's.", "hse06_gap_eV": 3.14, "r2scan_rvv10_gap_without_spin_orbit_coupling_eV": 2.24, "spin_orbit_coupling_included": true, "bare_ionisation_energy_eV": 6.48, "bare_electron_affinity_eV": 3.34}, "fit": "2 cells of CuAlS₂(110) on 1 of La₂Zr₂O₇(110), with [1-10] along [1-10], in 82.2 Å² and 190 atoms; the film is strained by +3.2% and +2.2% in the plane and −2.2% along its normal", "values": {"valence_offset_eV": 1.77, "conduction_offset_eV": -0.64, "work_of_separation_J_per_m2": 0.92, "shortest_distance_across_A": 1.75, "interface_dipole_eV": 1.6, "alignment": "straddling (type I), with the lower conduction edge in CuAlS₂ and the higher valence edge in CuAlS₂"}, "standard_errors": {}, "definitions": {"valence_offset_eV": "The film's valence edge less the substrate's.", "conduction_offset_eV": "The film's conduction edge less the substrate's.", "work_of_separation_J_per_m2": "The energy to part the interface into two relaxed slabs, with the film still strained.", "shortest_distance_across_A": "The shortest distance between an atom of the substrate and one of the film.", "interface_dipole_eV": "How far joining raises the film's levels against the substrate's, from where a common vacuum level puts them."}, "search": ["the learned potential PET-MAD, with D3's dispersion, relaxed 32 placings, and has a work of separation of 0.91 J/m² for this one", "La₂Zr₂O₇ ends, before relaxing and in one cell of its face, in O₂, LaZr at 0.3 Å, O₂ at 0.7 Å, La₂Zr₂O₆ at 2.2 Å (the cut goes through a plane of O₄, and leaves it partly filled, with O₂)", "CuAlS₂ ends, before relaxing and in one cell of its face, in CuAlS₂, CuAlS₂ at 1.9 Å"], "other_endings": [], "bonding": "shortest distance across 1.75 Å (Al–O, the film's atom first); contacts within 1.17 times their covalent radii and 0.7 Å of both atoms' shortest: Al–O 1.2 per nm² at 1.75 Å, Cu–O 1.2 per nm² at 2.06 Å, S–Zr 1.2 per nm² at 2.87 Å, S–La 1.2 per nm² at 2.97 Å", "structure": {"cell_A": [[7.625, 0.0, 0.0], [0.0, 10.784, 0.0], [0.0, 0.0, 51.2]], "symbols": "O O La Zr O O La La Zr Zr O O O O O O O O O O La La Zr Zr O O O O La La Zr Zr O O O O O O O O O O La La Zr Zr O O O O La La Zr Zr O O O O O O O O O O La La Zr Zr O O O O La La Zr Zr O O O O O O O O O O La La Zr Zr O O O O La La Zr Zr O O O O O O O O La Zr O O S Cu Al S S Cu Al S S Cu Al S S Cu Al S S Cu Al S S Cu Al S S Cu Al S S Cu Al S S Cu Al S S Cu Al S S Cu Al S S Cu Al S S Cu Al S S Cu Al S S Cu Al S S Cu Al S S Cu Al S S Cu Al S S Cu Al S S Cu Al S", "substrate_atoms": 110, "positions_from_the_learned_potential_A": [[5.93, 8.13, 6.63], [1.7, 8.14, 6.62], [3.81, 9.62, 6.85], [7.62, 9.26, 6.95], [1.49, 0.01, 7.18], [6.13, 0.01, 7.18], [1.93, 6.74, 8.63], [5.7, 6.74, 8.62], [1.81, 1.2, 8.79], [5.82, 1.2, 8.79], [3.81, 8.34, 8.66], [0.0, 5.55, 8.78], [0.0, 2.13, 8.72], [3.81, 0.68, 8.5], [0.0, 8.57, 8.78], [3.81, 5.23, 8.71], [1.6, 10.75, 10.32], [2.25, 2.71, 10.17], [5.37, 2.71, 10.17], [6.03, 10.75, 10.32], [7.62, 4.05, 10.47], [3.81, 9.31, 10.71], [7.62, 9.36, 10.7], [3.81, 4.12, 10.48], [6.03, 8.11, 10.95], [5.38, 5.39, 10.99], [2.24, 5.39, 10.98], [1.6, 8.11, 10.96], [5.72, 1.35, 12.52], [1.91, 1.35, 12.52], [5.72, 6.74, 12.52], [1.91, 6.74, 12.52], [0.0, 2.7, 12.52], [3.81, 0.0, 12.52], [3.81, 7.63, 12.52], [0.0, 5.85, 12.52], [3.81, 3.16, 12.52], [0.0, 10.32, 12.52], [5.39, 5.39, 14.1], [6.05, 8.09, 14.1], [1.58, 8.09, 14.1], [2.23, 5.39, 14.1], [3.81, 9.44, 14.42], [0.0, 4.04, 14.42], [3.81, 4.04, 14.42], [0.0, 9.44, 14.42], [2.23, 2.7, 14.75], [1.58, 0.0, 14.75], [6.05, 0.0, 14.75], [5.39, 2.7, 14.75], [1.91, 6.74, 16.33], [5.72, 6.74, 16.33], [1.91, 1.35, 16.33], [5.72, 1.35, 16.33], [3.81, 8.09, 16.33], [0.0, 5.39, 16.33], [0.0, 2.23, 16.33], [3.81, 0.46, 16.33], [0.0, 8.55, 16.33], [3.81, 4.93, 16.33], [1.58, 0.0, 17.91], [2.23, 2.7, 17.91], [5.39, 2.7, 17.91], [6.05, 0.0, 17.91], [0.0, 4.04, 18.23], [3.81, 9.44, 18.23], [0.0, 9.44, 18.23], [3.81, 4.04, 18.23], [6.05, 8.09, 18.56], [5.39, 5.39, 18.56], [2.23, 5.39, 18.56], [1.58, 8.09, 18.56], [5.72, 1.35, 20.14], [1.91, 1.35, 20.14], [5.72, 6.74, 20.14], [1.91, 6.74, 20.14], [0.0, 2.7, 20.14], [3.81, 0.0, 20.14], [3.81, 7.63, 20.14], [0.0, 5.85, 20.14], [3.81, 3.16, 20.14], [0.0, 10.32, 20.14], [5.37, 5.4, 21.66], [6.05, 8.13, 21.68], [1.58, 8.11, 21.7], [2.24, 5.43, 21.71], [3.83, 9.26, 21.94], [7.6, 4.11, 22.13], [3.81, 4.12, 22.14], [0.0, 9.37, 22.01], [2.21, 2.74, 22.4], [1.64, 10.77, 22.32], [5.99, 10.77, 22.33], [5.41, 2.75, 22.39], [1.96, 6.65, 24.05], [5.67, 6.67, 24.26], [1.82, 1.27, 23.82], [5.8, 1.3, 23.8], [3.8, 8.24, 24.0], [7.62, 5.56, 23.88], [0.0, 2.19, 23.97], [3.82, 1.0, 24.27], [0.01, 8.57, 23.95], [3.81, 5.17, 23.93], [1.57, 10.66, 25.27], [6.06, 10.75, 25.3], [3.86, 9.74, 25.77], [7.56, 9.41, 25.76], [5.92, 8.22, 26.12], [1.59, 8.16, 26.34], [1.87, 3.32, 44.58], [7.54, 9.61, 43.75], [3.92, 9.55, 43.65], [1.95, 8.66, 44.24], [7.54, 6.07, 42.52], [1.75, 2.2, 42.62], [1.84, 7.28, 42.47], [3.77, 6.05, 42.43], [1.86, 8.67, 40.64], [3.78, 9.98, 40.75], [0.0, 10.02, 40.66], [1.92, 3.32, 40.6], [3.83, 5.98, 38.84], [1.88, 7.28, 38.81], [1.89, 1.9, 38.82], [7.58, 5.97, 38.8], [1.86, 3.28, 37.01], [7.6, 9.98, 37.0], [3.8, 9.99, 36.99], [1.92, 8.68, 36.97], [0.01, 5.98, 35.19], [1.88, 1.89, 35.16], [1.89, 7.29, 35.17], [3.76, 5.97, 35.15], [1.86, 8.67, 33.36], [3.79, 9.98, 33.35], [7.61, 9.99, 33.34], [1.92, 3.29, 33.32], [3.83, 5.98, 31.52], [1.91, 7.28, 31.5], [1.91, 1.96, 31.5], [7.59, 5.99, 31.52], [1.91, 3.43, 29.76], [7.48, 10.05, 29.67], [3.7, 9.87, 29.83], [1.82, 8.64, 29.63], [7.58, 5.91, 27.83], [5.62, 7.18, 27.92], [1.83, 7.2, 27.78], [3.69, 6.03, 27.51], [5.69, 8.72, 44.58], [3.73, 4.22, 43.75], [0.11, 4.15, 43.65], [5.76, 3.27, 44.24], [3.73, 0.68, 42.52], [5.56, 7.6, 42.62], [5.65, 1.89, 42.47], [7.58, 0.65, 42.43], [5.67, 3.28, 40.64], [7.59, 4.58, 40.75], [3.82, 4.62, 40.66], [5.74, 8.71, 40.6], [0.01, 0.59, 38.84], [5.7, 1.89, 38.81], [5.7, 7.29, 38.82], [3.76, 0.58, 38.8], [5.67, 8.67, 37.01], [3.79, 4.58, 37.0], [7.61, 4.6, 36.99], [5.73, 3.29, 36.97], [3.83, 0.59, 35.19], [5.7, 7.28, 35.16], [5.7, 1.9, 35.17], [7.58, 0.58, 35.15], [5.67, 3.28, 33.36], [7.6, 4.58, 33.35], [3.8, 4.6, 33.34], [5.73, 8.68, 33.32], [0.03, 0.63, 31.57], [5.7, 1.9, 31.39], [5.72, 7.28, 31.52], [3.76, 0.59, 31.56], [5.63, 8.65, 29.7], [3.74, 4.91, 29.47], [7.62, 4.68, 29.66], [5.68, 3.46, 29.66], [3.91, 0.65, 28.16], [1.9, 1.6, 28.51], [5.93, 1.42, 28.82], [0.06, 0.61, 27.83]], "relaxed_positions_A": [[5.93, 8.13, 6.63], [1.7, 8.14, 6.62], [3.81, 9.62, 6.85], [7.62, 9.26, 6.95], [1.49, 0.01, 7.18], [6.13, 0.01, 7.18], [1.93, 6.74, 8.63], [5.7, 6.74, 8.62], [1.81, 1.2, 8.79], [5.82, 1.2, 8.79], [3.81, 8.34, 8.66], [0.0, 5.55, 8.78], [0.0, 2.13, 8.72], [3.81, 0.68, 8.5], [0.0, 8.57, 8.78], [3.81, 5.23, 8.71], [1.6, 10.75, 10.32], [2.25, 2.71, 10.17], [5.37, 2.71, 10.17], [6.03, 10.75, 10.32], [7.62, 4.05, 10.47], [3.81, 9.31, 10.71], [7.62, 9.36, 10.7], [3.81, 4.12, 10.48], [6.03, 8.11, 10.95], [5.38, 5.39, 10.99], [2.24, 5.39, 10.98], [1.6, 8.11, 10.96], [5.72, 1.35, 12.52], [1.91, 1.35, 12.52], [5.72, 6.74, 12.52], [1.91, 6.74, 12.52], [0.0, 2.7, 12.52], [3.81, 0.0, 12.52], [3.81, 7.63, 12.52], [0.0, 5.85, 12.52], [3.81, 3.16, 12.52], [0.0, 10.32, 12.52], [5.39, 5.39, 14.1], [6.05, 8.09, 14.1], [1.58, 8.09, 14.1], [2.23, 5.39, 14.1], [3.81, 9.44, 14.42], [0.0, 4.04, 14.42], [3.81, 4.04, 14.42], [0.0, 9.44, 14.42], [2.23, 2.7, 14.75], [1.58, 0.0, 14.75], [6.05, 0.0, 14.75], [5.39, 2.7, 14.75], [1.91, 6.74, 16.33], [5.72, 6.74, 16.33], [1.91, 1.35, 16.33], [5.72, 1.35, 16.33], [3.81, 8.09, 16.33], [0.0, 5.39, 16.33], [0.0, 2.23, 16.33], [3.81, 0.46, 16.33], [0.0, 8.55, 16.33], [3.81, 4.93, 16.33], [1.58, 0.0, 17.91], [2.23, 2.7, 17.91], [5.39, 2.7, 17.91], [6.05, 0.0, 17.91], [0.0, 4.04, 18.23], [3.81, 9.44, 18.23], [0.0, 9.44, 18.23], [3.81, 4.04, 18.23], [6.05, 8.09, 18.56], [5.39, 5.39, 18.56], [2.23, 5.39, 18.56], [1.58, 8.09, 18.56], [5.72, 1.35, 20.14], [1.91, 1.35, 20.14], [5.72, 6.74, 20.14], [1.91, 6.74, 20.14], [0.0, 2.7, 20.14], [3.81, 0.0, 20.14], [3.81, 7.63, 20.14], [0.0, 5.85, 20.14], [3.81, 3.16, 20.14], [0.0, 10.32, 20.14], [5.37, 5.4, 21.68], [6.05, 8.11, 21.7], [1.58, 8.1, 21.71], [2.23, 5.42, 21.72], [3.83, 9.28, 21.95], [7.61, 4.09, 22.14], [3.81, 4.11, 22.14], [0.0, 9.37, 22.01], [2.21, 2.73, 22.4], [1.64, 10.76, 22.33], [5.99, 10.76, 22.34], [5.41, 2.74, 22.39], [1.94, 6.66, 24.0], [5.67, 6.67, 24.17], [1.82, 1.26, 23.83], [5.8, 1.29, 23.81], [3.79, 8.25, 24.0], [7.61, 5.54, 23.89], [0.0, 2.18, 23.97], [3.82, 0.94, 24.25], [0.03, 8.57, 23.95], [3.81, 5.16, 23.93], [1.56, 10.65, 25.28], [6.07, 10.74, 25.32], [3.87, 9.71, 25.79], [7.57, 9.39, 25.77], [5.9, 8.2, 26.1], [1.61, 8.15, 26.37], [1.88, 3.35, 44.65], [7.54, 9.64, 43.82], [3.92, 9.57, 43.72], [1.95, 8.69, 44.31], [7.54, 6.1, 42.59], [1.75, 2.23, 42.69], [1.84, 7.31, 42.54], [3.77, 6.07, 42.5], [1.86, 8.69, 40.71], [3.78, 10.0, 40.82], [0.01, 10.04, 40.73], [1.93, 3.35, 40.67], [3.83, 6.01, 38.91], [1.89, 7.3, 38.88], [1.89, 1.92, 38.89], [7.58, 6.0, 38.87], [1.86, 3.3, 37.08], [7.6, 10.0, 37.07], [3.8, 10.01, 37.06], [1.92, 8.71, 37.04], [0.02, 6.01, 35.26], [1.89, 1.91, 35.23], [1.89, 7.32, 35.24], [3.76, 6.0, 35.22], [1.86, 8.69, 33.43], [3.79, 10.0, 33.42], [7.61, 10.01, 33.41], [1.92, 3.31, 33.39], [3.84, 6.0, 31.59], [1.9, 7.3, 31.56], [1.9, 1.97, 31.58], [7.58, 6.01, 31.58], [1.9, 3.41, 29.82], [7.54, 10.04, 29.74], [3.7, 9.89, 29.87], [1.84, 8.65, 29.67], [7.57, 5.93, 27.88], [5.61, 7.26, 27.9], [1.85, 7.18, 27.8], [3.71, 6.0, 27.61], [5.69, 8.74, 44.65], [3.73, 4.24, 43.82], [0.11, 4.18, 43.72], [5.76, 3.29, 44.31], [3.73, 0.71, 42.59], [5.57, 7.62, 42.69], [5.66, 1.91, 42.54], [7.59, 0.68, 42.5], [5.67, 3.3, 40.71], [7.6, 4.61, 40.82], [3.82, 4.65, 40.73], [5.74, 8.74, 40.67], [0.02, 0.62, 38.91], [5.7, 1.91, 38.88], [5.71, 7.32, 38.89], [3.76, 0.6, 38.87], [5.67, 8.69, 37.08], [3.79, 4.61, 37.07], [7.61, 4.62, 37.06], [5.73, 3.31, 37.04], [3.83, 0.62, 35.26], [5.7, 7.3, 35.23], [5.71, 1.92, 35.24], [7.58, 0.6, 35.22], [5.67, 3.3, 33.43], [7.6, 4.61, 33.42], [3.8, 4.62, 33.41], [5.73, 8.71, 33.39], [0.02, 0.64, 31.63], [5.69, 1.94, 31.49], [5.71, 7.31, 31.57], [3.75, 0.6, 31.61], [5.63, 8.68, 29.75], [3.76, 4.86, 29.56], [7.62, 4.7, 29.71], [5.69, 3.45, 29.73], [3.89, 0.67, 28.19], [1.85, 1.61, 28.54], [5.91, 1.43, 28.84], [0.04, 0.58, 27.86]], "largest_force_eV_per_A": 0.049}, "notes_on_the_results": {"warnings": ["La₂Zr₂O₇'s bare levels, and so the dipole, are those of its partly filled plane, and may be far from a real surface's. So may the line-up, where the crystals hardly bond.", "In the slab of CuAlS₂, the elements' potentials have shifted from the bulk's by amounts that differ by 0.26 eV, and their mean places its edges."]}, "run_times": ["structure search with the learned potential PET-MAD and D3 (190 atoms): 484 s on 16 vCPUs (AMD EPYC).", "r²SCAN+rVV10 potentials and edges of a bulk crystal in our DFT code, 2 runs (8 to 22 atoms): 6 to 9 s each on 16 vCPUs (AMD EPYC).", "HSE06 band edges of a bulk crystal in our DFT code (22 atoms): 13 s on 60 vCPUs (AMD EPYC).", "HSE06 band edges of a bulk crystal in our DFT code (8 atoms): 15 s on 16 vCPUs (AMD EPYC).", "r²SCAN+rVV10 relaxation of a slab in our DFT code, 3 runs (80 to 190 atoms): 34 to 1,586 s each on 16 vCPUs (AMD EPYC, Intel Xeon).", "r²SCAN+rVV10 single point of a slab in our DFT code, 3 runs (80 to 190 atoms): 27 to 247 s each on 16 vCPUs (AMD EPYC)."]}